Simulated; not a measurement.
{"formula": "Cu3TaTe3Se", "space_group": "R3m", "property": "lattice thermal conductivity", "of": {"temperature_K": 300}, "method": {"name": "the phonons' Boltzmann equation with three-phonon, four-phonon and isotope scattering, and wave-like tunnelling between branches, on forces from r²SCAN+rVV10", "program": "The DFT code, phono3py 4.13 and FourPhonon 1.3, with our own scripts for the force constants", "known_error": "In our test of r²SCAN near 300 K on 44 crystals that are bonded in three dimensions, it lay typically 13% above single crystals' measured values and 50% above polycrystals', and one in ten was off by a factor of 2."}, "notes": ["Te and Se are ordered here on sites with like surroundings, over which a real sample may mix them at random. The conductivity is the ordered model's. Scattering by disorder is left out, so the disordered alloy's may be several times lower, above all where it mixes unlike masses.", "The conductivity is a mean over directions, for the perfect lattice as it is at 0 K, whether or not that survives to this temperature.", "The force constants were fitted to the forces in 170 randomly displaced supercells, with Born charges found by perturbation theory with r²SCAN.", "The strongest bonds set the cubic forces' share, which says little of a loosely held atom.", "The carriers' medians are weighted by the heat that each mode carries, and that of the free path needn't be the product of the other two. These medians follow whichever modes still carry the heat, so more scattering can raise them.", "Branches are counted from the lowest at each wavevector.", "The phonons' mesh has 1,701 wavevectors, and a listed mode's share of the heat is that of all its equivalent wavevectors together. The modes nearest Γ also stand for the longer waves that the mesh misses, so their shares, and those of the lowest frequencies, depend on the mesh.", "Tunnelling between branches is in the conductivity, and is left out of the shares of the heat and of the medians.", "The grains' walls are taken to scatter every phonon. The values by axis within one grain include tunnelling.", "Wavevectors q are in the reciprocal axes of the conventional cell.", "The values leave out spin–orbit coupling.", "The remaining notes are on the crystal's structure and ground state.", "r²SCAN+rVV10 puts Cu's and Ag's filled d levels too high, so such a compound's gap is typically 0.6 to 1.1 eV too narrow, and can close."], "caution": "Some of these results are doubtful; see the notes after them.", "values": {"conductivity_W_per_m_K": 4.9, "conductivity_by_axis_W_per_m_K": {"a": 4.9, "b": 4.9, "c": 4.9}, "isotopically_pure_conductivity_W_per_m_K": 5.0, "conductivity_in_100_nm_grains_W_per_m_K": 2.5, "conductivity_by_axis_within_one_100_nm_grain_W_per_m_K": {"a": 2.5, "b": 2.5, "c": 2.5}, "frequency_below_which_heat_is_carried_in_100_nm_grains_cm-1": {"50%": 41, "90%": 86}, "percent_of_heat_by_the_lowest_three_branches_in_100_nm_grains": 82, "lattice_thermal_diffusivity_mm2_per_s": 3.1, "isochoric_heat_capacity_MJ_per_m3_K": 1.6, "heat_carriers": {"median_free_path_nm": 86, "median_speed_km_per_s": 1.7, "median_lifetime_ps": 46, "percent_of_heat_capacity_that_carries_half_the_heat": 0.93}, "frequency_below_which_heat_is_carried_cm-1": {"50%": 32, "90%": 57}, "percent_of_heat_by_frequency_cm-1": {"0 to 10": 6, "10 to 20": 21, "20 to 30": 19, "30 to 40": 20, "40 to 50": 17, "50 to 60": 8, "60 to 70": 3, "70 to 80": 1, "80 to 90": 1, "over 90": 5}, "percent_of_heat_by_branch": {"1": 27, "2": 31, "3": 32, "4": 2, "5": 1, "6": 1, "7 to 24": 6}, "modes_that_carry_the_most_heat": [{"branch": 1, "at": "q = (1/9, 0, 0)", "equivalent_wavevectors": 6, "frequency_cm-1": 10, "speed_km_per_s": 1.8, "lifetime_ps": 400, "percent_of_heat": 3.8}, {"branch": 3, "at": "q = (1/9, 0, 0)", "equivalent_wavevectors": 6, "frequency_cm-1": 17, "speed_km_per_s": 3.3, "lifetime_ps": 120, "percent_of_heat": 3.7}, {"branch": 2, "at": "q = (1/9, 0, 0)", "equivalent_wavevectors": 6, "frequency_cm-1": 10, "speed_km_per_s": 1.9, "lifetime_ps": 320, "percent_of_heat": 3.2}, {"branch": 3, "at": "q = (0, 0, 1/7)", "equivalent_wavevectors": 2, "frequency_cm-1": 14, "speed_km_per_s": 3.0, "lifetime_ps": 320, "percent_of_heat": 2.6}, {"branch": 3, "at": "q = (1/9, 0, 1/7)", "equivalent_wavevectors": 6, "frequency_cm-1": 22, "speed_km_per_s": 3.1, "lifetime_ps": 120, "percent_of_heat": 2.6}, {"branch": 3, "at": "q = (0, 1/9, 1/7)", "equivalent_wavevectors": 6, "frequency_cm-1": 22, "speed_km_per_s": 3.0, "lifetime_ps": 120, "percent_of_heat": 2.6}, {"branch": 1, "at": "q = (0, 1/9, 1/7)", "equivalent_wavevectors": 6, "frequency_cm-1": 13, "speed_km_per_s": 1.9, "lifetime_ps": 190, "percent_of_heat": 1.6}, {"branch": 3, "at": "q = (1/9, 1/9, 1/7)", "equivalent_wavevectors": 12, "frequency_cm-1": 32, "speed_km_per_s": 2.9, "lifetime_ps": 47, "percent_of_heat": 1.5}], "heat_capacity_weighted_anharmonic_linewidth_percent_of_frequency": 1.3, "cubic_forces_at_classical_thermal_displacements_percent_of_harmonic": 18, "four_phonon_percent_of_heat_carrying_phonons_scattering": 7, "tunnelling_percent_of_conductivity": 1}, "structure": {"cell": {"a": 8.21, "c": 10.213}, "sites": [["Cu", "9b", 0.1645, 0.8355, 0], ["Ta", "3a", 0, 0, 0.1674], ["Te", "9b", 0.1757, 0.8243, 0.2537], ["Se", "3a", 0, 0, 0.9283]], "relaxed_in": "r²SCAN+rVV10", "starting_structure": "a guess, made by putting other elements into another crystal's structure, and relaxing or resizing it with learned potentials"}, "ground_state": {"method": "r²SCAN+rVV10", "program": "dft", "energy_above_hull_meV_per_atom": 2, "magnetic_order": "none"}, "notes_on_the_results": {"notes": ["The conductivity would be 8% higher without four-phonon scattering, and 1% lower in the relaxation-time approximation.", "Our own correction for the longest sound waves, which phono3py's mesh samples poorly, gives 11% of the conductivity.", "By the fitted force constants, the lowest optical mode at Γ is 63 cm⁻¹, moving the atoms mostly perpendicular to c, with 64% of its kinetic energy on Te and 36% on Cu; and the lowest mode of the waves that double the cell, at q = (0, 0, 3/2), is 35 cm⁻¹, moving the atoms mostly perpendicular to c, with 68% of its kinetic energy on Te and 32% on Cu. Under 40 cm⁻¹ the fit can be off by tens of cm⁻¹, and can hide a weak instability. A mode can be low because its atoms are heavy, so these shares needn't show which atom is held most loosely.", "A separate calculation of its harmonic spectrum, by frozen waves, found no imaginary mode at its own wavevectors."]}, "run_times": {"this_property": ["Drawing of randomly displaced supercells: 1 s on 4 vCPUs (AMD EPYC).", "r²SCAN+rVV10 single point, 114 runs: from 6 s (32 atoms, 2×2×2 k-mesh) to 26 s (40 atoms, 12 k-points) on 16 vCPUs (AMD EPYC), summing to 26 min.", "r²SCAN+rVV10 single point, 60 runs: from 16 s (24 atoms, 2×2×2 k-mesh) to 32 s (24 atoms, 12 k-points) on 4 vCPUs (AMD EPYC), summing to 25 min.", "r²SCAN DFPT permittivity and Born charges with their ground state (8 atoms, 108 k-points, further k-points of its own for the field's response): 21 s on 16 vCPUs (AMD EPYC).", "phono3py and FourPhonon, phonon Boltzmann transport with three-phonon scattering and randomly sampled four-phonon processes, after a fit of force constants to given forces (8 atoms, 1,701 three-phonon q-points): 2.9 min on 16 vCPUs (AMD EPYC).", "Together these used 9.5 vCPU-hours."]}}